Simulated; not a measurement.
{"material": "P6₃/mmc InSe(0001) on R-3m NaTmS₂(0001)", "family": "junctions of semiconductors and insulators", "design": {"substrate": "NaTmS2", "film": "InSe", "fit": 1}, "method": "One abrupt interface between two stoichiometric slabs in vacuum, at 0 K, with the film strained to the substrate. Indices are on the axes of each space group's standard setting. Each crystal was relaxed beforehand in r²SCAN+rVV10 in VASP. The learned potential PET-MAD ranked its faces and endings, and with D3 chose the arrangement, and but for magnetic metals and some other magnets set the film's thinning and inner displacements and each slab's far face, which DFT holds as they are. r²SCAN+rVV10 in our DFT code (PAW, 480 eV, dipole correction) relaxed up to 6 Å on each side of the interface, and the same atoms of each slab alone, for up to three pairs of endings. The values are those of the pair with the highest work of separation less the cost of its two cuts, which is the potential's less what the bare slabs gain in DFT. Band edges are those of the unstrained bulk crystals in HSE06, plus any spin–orbit shift from r²SCAN in VASP, lined up by the atoms' potentials in each slab's middle, and followed to the interface along any field there.", "check_against_measurements": {"summary": "The valence offsets were compared with published measurements on 103 pairs, whatever face was measured, and the conduction offsets on 40, many of them derived from measured gaps. They were 0.91 and 0.93 eV off (root mean square). Half of the valence offsets were within 0.38 eV, but 19 missed by over 1 eV, and the worst by 3.9 eV. Sorted afterwards, those with a face that is said to be made neutral by a partly filled plane, or with a warning of a field, did no better than predicting no change, and those with a gap of over 6 eV were about 1.2 eV off. The work and the dipole are unchecked. About a fifth of the library was added after this comparison: most of its magnets, ordered alloys and semimetals, every crystal of over 24 atoms, and those with Pr, Nd or a noble gas.", "properties": {"valence offset": {"bar": "missed, with a mean error in a change of 0.92 eV, against a bar of 0.35 and 1.76 for predicting no change", "least_change_taken_as_resolved": "0.95 eV"}, "conduction offset": {"bar": "missed, with a mean error in a change of 0.70 eV, against a bar of 0.35 and 1.42 for predicting no change", "least_change_taken_as_resolved": "0.95 eV"}}}, "known_limit": "Where our DFT code holds a lanthanide's 4f shell in the core, it uses pslibrary's PAW files with an added f projector. That projector was set by agreement with VASP, so a repeat in VASP isn't wholly independent.", "warnings": ["The 4f electrons of Tm are held in the core, as for a trivalent atom, by pslibrary's PAW files with an added f projector that was set by agreement with VASP.", "Nothing tests how far the two crystals would react in time, or whether this interface could be grown. Other faces, endings or oxygen contents can give very different values."], "caution": "Some of these results are doubtful; see the notes after them.", "substrate": {"formula": "NaTmS2", "space_group": "R-3m", "lattice_lengths_A": [3.896, 3.896, 19.649], "face": "(0001)", "cells_in_the_ending": 2, "outer_planes_before_relaxing": "Na, S₂ at 1.8 Å", "on_the_relaxed_bare_face": "each element's outermost atom lies at a depth of 0.0 Å for Na, 1.4 Å for S and 2.9 Å for Tm", "hse06_gap_eV": 3.17, "r2scan_rvv10_gap_without_spin_orbit_coupling_eV": 2.67, "spin_orbit_coupling_included": true, "bare_ionisation_energy_eV": 3.58, "bare_electron_affinity_eV": 0.41}, "film": {"formula": "InSe", "space_group": "P6_3/mmc", "lattice_lengths_A": [4.026, 4.026, 16.911], "face": "(0001)", "cells_in_the_ending": 1, "outer_planes_before_relaxing": "Se, In at 1.3 Å", "on_the_relaxed_bare_face": "each element's outermost atom lies at a depth of 0.0 Å for Se and 1.3 Å for In", "note": "The lattice lengths are the unstrained crystal's, and the bare levels the strained film's.", "hse06_gap_eV": 1.12, "r2scan_rvv10_gap_without_spin_orbit_coupling_eV": 0.81, "spin_orbit_coupling_included": true, "bare_ionisation_energy_eV": 5.63, "bare_electron_affinity_eV": 4.51}, "fit": "2 cells of InSe(0001) on 2 of NaTmS₂(0001), with [11-20] along [11-20], in 26.3 Å² and 48 atoms; the film is strained by −3.2% and −3.2% in the plane and +2.1% along its normal", "values": {"valence_offset_eV": -1.21, "conduction_offset_eV": -3.25, "work_of_separation_J_per_m2": 0.3, "shortest_distance_across_A": 3.18, "interface_dipole_eV": 0.85, "alignment": "a broken gap (type III), with the lower conduction edge in InSe and the higher valence edge in NaTmS₂"}, "standard_errors": {"valence_offset_eV": 0.2, "conduction_offset_eV": 0.2, "interface_dipole_eV": 0.2}, "definitions": {"valence_offset_eV": "The film's valence edge less the substrate's.", "conduction_offset_eV": "The film's conduction edge less the substrate's.", "work_of_separation_J_per_m2": "The energy to part the interface into two relaxed slabs, with the film still strained.", "shortest_distance_across_A": "The shortest distance between an atom of the substrate and one of the film.", "interface_dipole_eV": "How far joining raises the film's levels against the substrate's, from where a common vacuum level puts them.", "standard_errors": "Rough allowances for tied endings, a field in a slab, charge in r²SCAN's bands or a semimetal's gap on the k-mesh. They aren't statistical, and leave out the method's own error."}, "search": ["the learned potential PET-MAD, with D3's dispersion, relaxed 32 placings, and has a work of separation of 0.48 J/m² for this one", "NaTmS₂(0001) is made neutral by a partly filled outer plane, and ends, before relaxing and in 2 cells of its face, in Na, S₂ at 1.8 Å", "InSe ends, before relaxing and in one cell of its face, in Se, In at 1.3 Å", "the potential has no spin, and was given Y in place of Tm"], "other_endings": [], "bonding": "shortest distance across 3.18 Å (Se–Na, the film's atom first); contacts within 1.17 times their covalent radii and 0.7 Å of both atoms' shortest: Se–Na 11.4 per nm² at 3.18–3.22 Å", "structure": {"cell_A": [[-1.948, 3.374, 0.0], [-5.844, -3.374, 0.0], [0.0, 0.0, 57.6]], "symbols": "Na S S Tm Tm S S Na Na S S Tm Tm S S Na Na S S Tm Tm S S Na Se In In Se Se In In Se Se In In Se Se In In Se Se In In Se Se In In Se", "substrate_atoms": 24, "positions_from_the_learned_potential_A": [[-3.92, -0.02, 6.76], [-5.85, -1.12, 8.18], [-1.95, -1.13, 8.13], [-1.93, 1.13, 9.67], [-3.92, -2.26, 9.72], [-3.88, 0.01, 11.23], [-0.02, -0.01, 11.24], [-1.95, -1.12, 13.02], [-5.84, -1.12, 13.02], [-3.9, -2.25, 14.8], [-1.95, 1.12, 14.8], [-0.0, 0.0, 16.29], [-3.9, 0.0, 16.29], [-1.95, -1.12, 17.78], [-5.84, -1.12, 17.78], [-1.95, 1.12, 19.57], [-3.9, -2.25, 19.57], [-3.91, -0.01, 21.3], [-5.83, -3.36, 21.31], [-5.86, -1.14, 22.9], [-3.88, 2.26, 22.84], [-1.96, 1.12, 24.35], [-3.89, -2.24, 24.39], [-3.87, 0.02, 25.9], [-5.88, -1.12, 50.84], [-3.93, -2.24, 49.5], [-3.93, -2.23, 46.72], [-5.88, -1.11, 45.38], [-3.94, -2.23, 42.22], [-5.88, -1.11, 40.88], [-5.88, -1.11, 38.09], [-3.93, -2.24, 36.75], [-5.88, -1.11, 33.59], [-3.93, -2.24, 32.25], [-3.95, -2.25, 29.48], [-5.87, -1.11, 28.09], [-1.99, -1.12, 50.84], [-1.99, 1.13, 49.5], [-1.99, 1.14, 46.72], [-1.99, -1.11, 45.38], [-1.99, 1.14, 42.22], [-1.99, -1.11, 40.88], [-1.98, -1.11, 38.09], [-1.98, 1.14, 36.75], [-1.98, -1.11, 33.59], [-1.98, 1.14, 32.26], [-1.95, 1.15, 29.47], [-1.98, -1.12, 28.13]], "relaxed_positions_A": [[-3.92, -0.02, 6.76], [-5.85, -1.12, 8.18], [-1.95, -1.13, 8.13], [-1.93, 1.13, 9.67], [-3.92, -2.26, 9.72], [-3.88, 0.01, 11.23], [-0.02, -0.01, 11.24], [-1.95, -1.12, 13.02], [-5.84, -1.12, 13.02], [-3.9, -2.25, 14.8], [-1.95, 1.12, 14.8], [0.0, 0.0, 16.29], [-3.9, 0.0, 16.29], [-1.95, -1.12, 17.78], [-5.84, -1.12, 17.78], [-1.95, 1.12, 19.57], [-3.9, -2.25, 19.57], [-3.91, -0.0, 21.38], [-5.83, -3.36, 21.37], [-5.86, -1.13, 22.88], [-3.87, 2.26, 22.86], [-1.94, 1.13, 24.35], [-3.9, -2.25, 24.37], [-3.87, 0.02, 25.77], [-5.89, -1.13, 50.75], [-3.94, -2.25, 49.42], [-3.94, -2.24, 46.64], [-5.89, -1.12, 45.3], [-3.94, -2.24, 42.13], [-5.89, -1.12, 40.79], [-5.88, -1.12, 38.01], [-3.94, -2.25, 36.67], [-5.88, -1.12, 33.5], [-3.94, -2.25, 32.16], [-3.96, -2.26, 29.38], [-5.89, -1.12, 28.0], [-1.99, -1.13, 50.75], [-1.99, 1.12, 49.42], [-1.99, 1.13, 46.64], [-1.99, -1.12, 45.3], [-1.99, 1.13, 42.13], [-1.99, -1.12, 40.79], [-1.99, -1.12, 38.01], [-1.99, 1.13, 36.67], [-1.99, -1.12, 33.5], [-1.98, 1.13, 32.17], [-1.96, 1.14, 29.38], [-1.99, -1.12, 28.06]], "largest_force_eV_per_A": 0.017}, "notes_on_the_results": {"warnings": ["NaTmS₂'s bare levels, and so the dipole, are those of its partly filled plane, and may be far from a real surface's. So may the line-up, where the crystals hardly bond.", "In r²SCAN's narrower gaps the two crystals' bands overlap, so charge that passes between them may make the offsets too small."]}, "run_times": ["structure search with the learned potential PET-MAD and D3 (48 atoms): 106 s on 16 vCPUs (Intel Xeon).", "r²SCAN+rVV10 potentials and edges of a bulk crystal in our DFT code, 2 runs (4 to 8 atoms): 8 s each on 16 vCPUs (Intel Xeon).", "HSE06 band edges of a bulk crystal in our DFT code (4 atoms): 19 s on 16 vCPUs (AMD EPYC).", "HSE06 band edges of a bulk crystal in our DFT code (8 atoms): 14 s on 16 vCPUs (Intel Xeon).", "r²SCAN+rVV10 relaxation of a slab in our DFT code, 3 runs (24 to 48 atoms): 31 to 354 s each on 16 vCPUs (AMD EPYC, Intel Xeon).", "r²SCAN+rVV10 single point of a slab in our DFT code, 3 runs (24 to 48 atoms): 12 to 87 s each on 16 vCPUs (AMD EPYC)."]}